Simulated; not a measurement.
{"material": "P6₃mc CdS(11-20) on C2/c Ta₂O₅(111)", "family": "junctions of semiconductors and insulators", "design": {"substrate": "Ta2O5", "film": "CdS", "fit": 1}, "method": "One abrupt interface between two stoichiometric slabs in vacuum, at 0 K, with the film strained to the substrate. Indices are on the axes of each space group's standard setting. Each crystal was relaxed beforehand in r²SCAN+rVV10 in VASP. The learned potential PET-MAD ranked its faces and endings, and with D3 chose the arrangement, and but for magnetic metals and some other magnets set the film's thinning and inner displacements and each slab's far face, which DFT holds as they are. r²SCAN+rVV10 in our DFT code (PAW, 480 eV, dipole correction) relaxed up to 6 Å on each side of the interface, and the same atoms of each slab alone, for up to three pairs of endings. The values are those of the pair with the highest work of separation less the cost of its two cuts, which is the potential's less what the bare slabs gain in DFT. Band edges are those of the unstrained bulk crystals in HSE06, plus any spin–orbit shift from r²SCAN in VASP, lined up by the atoms' potentials in each slab's middle, and followed to the interface along any field there.", "check_against_measurements": {"summary": "The valence offsets were compared with published measurements on 103 pairs, whatever face was measured, and the conduction offsets on 40, many of them derived from measured gaps. They were 0.91 and 0.93 eV off (root mean square). Half of the valence offsets were within 0.38 eV, but 19 missed by over 1 eV, and the worst by 3.9 eV. Sorted afterwards, those with a face that is said to be made neutral by a partly filled plane, or with a warning of a field, did no better than predicting no change, and those with a gap of over 6 eV were about 1.2 eV off. The work and the dipole are unchecked. About a fifth of the library was added after this comparison: most of its magnets, ordered alloys and semimetals, every crystal of over 24 atoms, and those with Pr, Nd or a noble gas.", "properties": {"valence offset": {"bar": "missed, with a mean error in a change of 0.92 eV, against a bar of 0.35 and 1.76 for predicting no change", "least_change_taken_as_resolved": "0.95 eV"}, "conduction offset": {"bar": "missed, with a mean error in a change of 0.70 eV, against a bar of 0.35 and 1.42 for predicting no change", "least_change_taken_as_resolved": "0.95 eV"}}}, "known_limit": "Our DFT code often warns that a k-mesh, which is shifted off Γ, lacks the crystal's symmetry. For 107 bulk crystals with that warning, the HSE06 gaps were within 0.1 eV of VASP's. Its effect on the slabs is untested.", "warnings": ["This is the B form of Ta₂O₅, which is made under pressure, and not the form of usual films.", "Nothing tests how far the two crystals would react in time, or whether this interface could be grown. Other faces, endings or oxygen contents can give very different values."], "substrate": {"formula": "Ta2O5", "space_group": "C2/c", "lattice_lengths_A": [12.798, 4.838, 5.511], "face": "(111)", "cells_in_the_ending": 1, "outer_planes_before_relaxing": "O₂, Ta₂O₂ at 0.8 Å, O₂ at 1.3 Å, Ta₂O₂ at 1.9 Å", "on_the_relaxed_bare_face": "each element's outermost atom lies at a depth of 0.0 Å for O and 0.8 Å for Ta", "hse06_gap_eV": 4.69, "r2scan_rvv10_gap_without_spin_orbit_coupling_eV": 3.68, "spin_orbit_coupling_included": true, "bare_ionisation_energy_eV": 8.27, "bare_electron_affinity_eV": 3.59}, "film": {"formula": "CdS", "space_group": "P6_3mc", "lattice_lengths_A": [4.149, 4.149, 6.761], "face": "(11-20)", "cells_in_the_ending": 1, "outer_planes_before_relaxing": "Cd₂S₂, Cd₂S₂ at 2.1 Å", "on_the_relaxed_bare_face": "each element's outermost atom lies at a depth of 0.0 Å for S and 0.6 Å for Cd", "note": "The lattice lengths are the unstrained crystal's, and the bare levels the strained film's.", "hse06_gap_eV": 2.19, "r2scan_rvv10_gap_without_spin_orbit_coupling_eV": 1.59, "spin_orbit_coupling_included": true, "bare_ionisation_energy_eV": 6.7, "bare_electron_affinity_eV": 4.51}, "fit": "1 cell of CdS(11-20) on 1 of Ta₂O₅(111), with [0001] along [1-10], in 50.1 Å² and 120 atoms; the film is strained by +4.6% and −1.5% in the plane and −1.8% along its normal", "values": {"valence_offset_eV": 1.42, "conduction_offset_eV": -1.07, "work_of_separation_J_per_m2": 0.67, "shortest_distance_across_A": 2.2, "interface_dipole_eV": -0.15, "alignment": "straddling (type I), with the lower conduction edge in CdS and the higher valence edge in CdS"}, "standard_errors": {}, "definitions": {"valence_offset_eV": "The film's valence edge less the substrate's.", "conduction_offset_eV": "The film's conduction edge less the substrate's.", "work_of_separation_J_per_m2": "The energy to part the interface into two relaxed slabs, with the film still strained.", "shortest_distance_across_A": "The shortest distance between an atom of the substrate and one of the film.", "interface_dipole_eV": "How far joining raises the film's levels against the substrate's, from where a common vacuum level puts them."}, "search": ["the learned potential PET-MAD, with D3's dispersion, relaxed 32 placings, and has a work of separation of 0.64 J/m² for this one", "Ta₂O₅ ends, before relaxing and in one cell of its face, in O₂, Ta₂O₂ at 0.8 Å, O₂ at 1.3 Å, Ta₂O₂ at 1.9 Å", "CdS ends, before relaxing and in one cell of its face, in Cd₂S₂, Cd₂S₂ at 2.1 Å"], "other_endings": [], "bonding": "shortest distance across 2.20 Å (Cd–O, the film's atom first); contacts within 1.17 times their covalent radii and 0.7 Å of both atoms' shortest: Cd–O 2.0 per nm² at 2.20 Å, S–Ta 2.0 per nm² at 2.59 Å", "structure": {"cell_A": [[6.841, 0.0, 0.0], [-0.434, 7.32, 0.0], [0.0, 0.0, 51.2]], "symbols": "O O O Ta O Ta O O Ta O Ta O O O O O O Ta O Ta O O Ta O Ta O O O O O O Ta O Ta O O Ta O Ta O O O O O O Ta O Ta O O Ta O Ta O O O O O O Ta O Ta O O Ta O Ta O O O O O O Ta O Ta O O Ta O Ta O O O Cd Cd S S Cd Cd S S Cd Cd S S Cd Cd S S Cd Cd S S Cd Cd S S Cd Cd S S Cd Cd S S Cd Cd S S", "substrate_atoms": 84, "positions_from_the_learned_potential_A": [[-0.03, 6.26, 6.87], [2.84, 6.93, 7.01], [1.91, 4.12, 7.48], [0.03, 4.46, 7.68], [4.9, 4.38, 7.64], [0.15, 0.58, 7.82], [-0.09, 2.36, 7.3], [3.64, 2.03, 8.32], [3.43, 3.82, 8.66], [5.51, 0.1, 8.76], [3.55, 0.09, 8.65], [1.54, 0.64, 9.04], [0.15, 4.94, 9.39], [2.74, 5.66, 9.57], [1.96, 3.2, 10.21], [4.52, 3.85, 10.36], [3.56, 0.96, 10.83], [1.61, 1.49, 11.09], [6.51, 1.55, 11.05], [1.42, 5.09, 11.06], [1.0, 6.84, 11.41], [4.97, 6.3, 11.64], [5.09, 0.75, 12.05], [-0.04, 4.29, 12.03], [4.9, 4.38, 12.07], [2.85, 4.94, 12.37], [1.89, 2.04, 12.79], [4.46, 2.63, 12.92], [3.68, 0.18, 13.55], [6.25, 0.76, 13.68], [4.85, 5.19, 14.1], [2.82, 5.73, 14.36], [0.91, 5.82, 14.37], [3.06, 2.04, 14.39], [2.72, 3.8, 14.81], [-0.15, 3.23, 14.96], [6.36, 4.99, 15.38], [1.66, 1.21, 15.4], [6.59, 1.3, 15.41], [4.56, 1.84, 15.67], [3.17, 6.27, 16.09], [5.74, 6.85, 16.22], [4.96, 4.4, 16.85], [0.68, 4.99, 16.98], [6.56, 2.09, 17.4], [4.53, 2.63, 17.66], [2.62, 2.73, 17.67], [4.33, 6.26, 17.69], [4.43, 0.71, 18.11], [1.56, 0.13, 18.26], [1.23, 1.89, 18.68], [2.94, 5.43, 18.7], [1.03, 5.53, 18.71], [5.84, 6.07, 18.97], [4.88, 3.17, 19.39], [0.61, 3.76, 19.52], [6.67, 1.3, 20.15], [2.4, 1.89, 20.28], [1.0, 6.32, 20.7], [5.79, 6.87, 20.97], [3.89, 6.94, 20.96], [6.04, 3.17, 21.01], [5.72, 4.94, 21.43], [2.84, 4.37, 21.61], [2.47, 6.14, 21.96], [4.63, 2.38, 22.02], [2.69, 2.43, 21.99], [0.72, 2.98, 22.3], [6.63, 0.1, 22.67], [2.34, 0.7, 22.82], [1.13, 5.53, 23.49], [3.76, 6.24, 23.5], [2.78, 3.26, 24.12], [0.73, 3.8, 24.42], [5.63, 3.83, 24.48], [0.9, 0.09, 24.35], [0.63, 1.88, 24.74], [4.52, 1.45, 25.58], [4.13, 3.32, 25.42], [5.86, 6.72, 25.3], [3.88, 6.8, 25.21], [2.0, 7.13, 25.47], [1.05, 4.2, 26.13], [3.84, 5.14, 26.11], [1.58, 2.77, 43.7], [5.06, 1.15, 43.71], [3.9, 3.22, 44.33], [0.55, 0.62, 44.3], [1.0, 6.8, 42.25], [4.6, 4.43, 42.25], [3.58, 6.78, 42.16], [0.34, 4.34, 42.16], [1.25, 3.14, 40.09], [4.8, 0.75, 40.1], [3.81, 3.11, 40.17], [0.52, 0.7, 40.16], [1.0, 6.82, 38.11], [4.56, 4.39, 38.11], [3.55, 6.75, 38.11], [0.28, 4.37, 38.11], [1.21, 3.16, 36.07], [4.78, 0.73, 36.07], [3.77, 3.09, 36.07], [0.5, 0.71, 36.07], [1.0, 6.82, 34.04], [4.56, 4.39, 34.04], [3.55, 6.75, 34.04], [0.28, 4.37, 34.04], [1.24, 3.19, 31.99], [4.8, 0.78, 32.07], [3.81, 3.13, 31.95], [0.52, 0.76, 32.04], [1.01, 6.93, 29.93], [4.64, 4.47, 29.92], [3.56, 6.74, 30.05], [0.33, 4.47, 29.99], [1.25, 3.16, 28.05], [5.11, 0.98, 28.49], [3.85, 3.03, 27.97], [0.6, 0.78, 27.94]], "relaxed_positions_A": [[-0.03, 6.26, 6.87], [2.84, 6.93, 7.01], [1.91, 4.12, 7.48], [0.03, 4.46, 7.68], [4.9, 4.38, 7.64], [0.15, 0.58, 7.82], [-0.09, 2.36, 7.3], [3.64, 2.03, 8.32], [3.43, 3.82, 8.66], [5.51, 0.1, 8.76], [3.55, 0.09, 8.65], [1.54, 0.64, 9.04], [0.15, 4.94, 9.39], [2.74, 5.66, 9.57], [1.96, 3.2, 10.21], [4.52, 3.85, 10.36], [3.56, 0.96, 10.83], [1.61, 1.49, 11.09], [6.51, 1.55, 11.05], [1.42, 5.09, 11.06], [1.0, 6.84, 11.41], [4.97, 6.3, 11.64], [5.09, 0.75, 12.05], [-0.04, 4.29, 12.03], [4.9, 4.38, 12.07], [2.85, 4.94, 12.37], [1.89, 2.04, 12.79], [4.46, 2.63, 12.92], [3.68, 0.18, 13.55], [6.25, 0.76, 13.68], [4.85, 5.19, 14.1], [2.82, 5.73, 14.36], [0.91, 5.82, 14.37], [3.06, 2.04, 14.39], [2.72, 3.8, 14.81], [-0.15, 3.23, 14.96], [6.36, 4.99, 15.38], [1.66, 1.21, 15.4], [6.59, 1.3, 15.41], [4.56, 1.84, 15.67], [3.17, 6.27, 16.09], [5.74, 6.85, 16.22], [4.96, 4.4, 16.85], [0.68, 4.99, 16.98], [6.56, 2.09, 17.4], [4.53, 2.63, 17.66], [2.62, 2.73, 17.67], [4.33, 6.26, 17.69], [4.43, 0.71, 18.11], [1.56, 0.13, 18.26], [1.23, 1.89, 18.68], [2.94, 5.43, 18.7], [1.03, 5.53, 18.71], [5.84, 6.07, 18.97], [4.88, 3.17, 19.39], [0.61, 3.76, 19.52], [6.67, 1.3, 20.15], [2.4, 1.89, 20.28], [1.0, 6.32, 20.7], [5.79, 6.86, 20.97], [3.89, 6.95, 20.96], [6.04, 3.17, 21.02], [5.72, 4.93, 21.42], [2.85, 4.37, 21.61], [2.47, 6.14, 21.96], [4.63, 2.37, 22.03], [2.7, 2.43, 21.99], [0.72, 2.98, 22.29], [6.62, 0.08, 22.68], [2.34, 0.69, 22.81], [1.13, 5.52, 23.48], [3.76, 6.25, 23.5], [2.77, 3.25, 24.09], [0.72, 3.79, 24.41], [5.62, 3.83, 24.47], [0.91, 0.07, 24.36], [0.63, 1.87, 24.73], [4.51, 1.46, 25.57], [4.12, 3.32, 25.41], [5.87, 6.71, 25.3], [3.89, 6.8, 25.21], [2.0, 7.12, 25.47], [1.07, 4.18, 26.12], [3.84, 5.13, 26.1], [1.58, 2.77, 43.71], [5.07, 1.15, 43.72], [3.9, 3.22, 44.34], [0.55, 0.62, 44.31], [1.0, 6.8, 42.26], [4.6, 4.43, 42.26], [3.58, 6.78, 42.17], [0.34, 4.34, 42.17], [1.25, 3.14, 40.1], [4.8, 0.75, 40.11], [3.81, 3.11, 40.18], [0.52, 0.7, 40.17], [1.0, 6.82, 38.12], [4.56, 4.39, 38.12], [3.55, 6.75, 38.12], [0.28, 4.37, 38.12], [1.22, 3.16, 36.08], [4.78, 0.73, 36.08], [3.77, 3.09, 36.08], [0.5, 0.71, 36.08], [1.0, 6.82, 34.04], [4.56, 4.39, 34.05], [3.55, 6.75, 34.05], [0.28, 4.37, 34.04], [1.24, 3.19, 32.0], [4.8, 0.77, 32.07], [3.81, 3.12, 31.96], [0.51, 0.76, 32.04], [1.0, 6.94, 29.94], [4.63, 4.47, 29.93], [3.55, 6.75, 30.04], [0.33, 4.47, 29.99], [1.25, 3.16, 28.05], [5.11, 0.98, 28.47], [3.84, 3.03, 27.97], [0.6, 0.78, 27.93]], "largest_force_eV_per_A": 0.049}, "run_times": ["structure search with the learned potential PET-MAD and D3 (120 atoms): 211 s on 16 vCPUs (Intel Xeon).", "r²SCAN+rVV10 potentials and edges of a bulk crystal in our DFT code, 2 runs (4 to 14 atoms): 5 to 9 s each on 16 vCPUs (Intel Xeon).", "HSE06 band edges of a bulk crystal in our DFT code, 2 runs (4 to 14 atoms): 10 to 23 s each on 16 vCPUs (AMD EPYC, Intel Xeon).", "r²SCAN+rVV10 relaxation of a slab in our DFT code, 3 runs (36 to 120 atoms): 28 to 219 s each on 16 vCPUs (AMD EPYC).", "r²SCAN+rVV10 single point of a slab in our DFT code, 3 runs (36 to 120 atoms): 44 to 185 s each on 16 vCPUs (AMD EPYC)."]}